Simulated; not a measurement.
{"series": "Thermal ALD from TiI4 and AlH3(N(CH3)3)", "what_changes": "the film or its face", "about": "These values are gathered from the members' own records, and the series may have further members that aren't given here. A pair of members is compared in the methods that have both. The methods disagree on it if two put it in opposite orders, each by more than any stated margin, and it's otherwise too close to tell if one is within that margin. Signs are counted likewise. A percentage is null where the mean size is within the margin. Agreement between methods doesn't show that they're right.", "quantities": [{"quantity": "the width of the film's window of self-limited growth up to 400 °C, in K (25 for each temperature in it)", "methods_and_checks": ["Our own mean-field simulations of thermal ALD on one face of the film, every 25 °C from 50 to 650 °C, with rate constants from plane-wave DFT: rev-vdW-DF2's structures and vibrations, and each functional's single points. Doses are 10 Pa of the precursor for 2 s and 100 Pa of each co-reactant for 10 s. optB88-vdW is close kin to rev-vdW-DF2, and RPBE has no dispersion, which can give a molecule a false barrier to landing. The model has only the film's own surface and buries free carbon only where a quantity says so, so it can miss the decomposition that ends a real window. It assumes that by-products never return, so that an uphill cycle can run, that a dose of Si or B limits itself, and that just one layer of a compound film can react in a cycle, and mixes freely. It also assumes that H and a co-reactant's own species don't crowd the precursor's, though in DFT's layers they do. Many windows rest on that, so a note gives rev-vdW-DF2's value with shared crowding where it differs. Each cycle has its own list of steps, whose choice can change a carbon-bearing precursor's growth hundreds of times, and decide whether there is any. A full layer can jam, since a step's products need their whole size in it, which can give a false lack of growth. Growth can be very sensitive to those sizes: making one residue 7% smaller cut one cycle's a hundredfold, and giving fragments that differ only in H their own sizes, in place of one, moved some onsets by over 200 K, in several functionals alike. Growth counts as the film's where it's near its composition, the precursor doesn't go on depositing with its residues, and no one foreign solid stays favoured, with over one atom a nm² of its foreign elements on the face, through all the doses (in unlimited growth, the precursor's) of the last cycle, or of most of the last ones where they swing. One usually is after some dose, so a real film may be impure. Growth doesn't count as self-limited where a longer dose of the precursor, or of a co-reactant with Al or Zn, was found to raise the deposit steeply, to several layers. All four functionals put every checked deposition from a halide, a carbonyl or RuO4 too far uphill, by about half of its enthalpy's mean size, so a lack of growth, or etching, may be false even where they agree. This model missed our pass mark against published processes (70% of each outcome right, and temperatures within 50 K, better than guessing their median and 75% in order). So did an earlier version, whose cases guided its changes. It ran at its own doses, on flat faces, and is fitted to no case, but wasn't built blind to any. Growth counted, self-limited or not, at any temperature that the paper tried, unless one foreign solid stayed favoured. The figures are rev-vdW-DF2's. Its new cases are too few for a pass. Of 6 processes that grew the metal, it grew it in 3, but all of those are just old cases with one more dose. In 6 that grew an oxide or a nitride, it grew no metal, but nothing else either. For 7 precursors, its temperatures of decomposition were a mean 219 K from the published ones (42% of the absolute temperature; +162 K with its sign), or 120 K (23%; +40 K) if their carbon can become graphite, against 85 K for guessing their median. Many of the published ones are only upper bounds, and one is disputed. On the old cases, which are no test of the changes, it grew the metal in 19 of the 24 that did (RPBE in 4, and rev-vdW-DF2 in 2 if every adsorbate crowds every other), and wrongly in 3 of the 11 that didn't. It was off by 78 K (16%; +58 K) in 18 lowest reported temperatures of growth, against 47 K for guessing, and by 267 K (50%; +255 K) in 8 of decomposition, or 126 K (24%; +37 K) with graphite, against 86 K. Temperatures outside 50 to 650 °C count as those ends, and without graphite 9 of the 15 precursors didn't decompose below 650 °C. Most of the processes that grew the metal burn the ligands of Ru, Rh or Ir, and none confirms the model's growth from a chloride, or of a silicide or an aluminide. The model also missed our pass mark on published processes for Co, Cu, Ni, Pt, W and four nitrides, with no silicide or aluminide among them. They were listed beforehand, but the model was then changed after runs on closely related cycles, and a few weren't calculated. In rev-vdW-DF2 it grew the metal in 13 of 15 that did (7 if every adsorbate crowds every other, and 4 in RPBE), though two of those were only a Cu precursor's own decomposition. The count stayed at 13 until more of nitrogen's steps were added, which made it 14, but that came after these results had been seen, so the gain is no test. It grew the metal in just 2 of 12 more that had been set aside as poorer tests. It grew a conducting nitride in 2 of 10 that did, and only from 450 °C. Of 28 that gave an oxide, another nitride or nothing, it wrongly grew the conductor in 11 (4 with that crowding), and nothing in 14. With O₂ or O₃ as the only co-reactant, all 12 processes of Co, Cu, Ni and W really gave oxides, but it gave the metal in 7. It was off by a mean 122 K (23% of the absolute temperature; +89 K with its sign) in 11 lowest reported temperatures of growth, most of all on the nitrides, against 79 K for guessing their median. In 11 temperatures of decomposition, many only bounds and none on Cu or Ni, it was off by 264 K (51%; +264 K), or 135 K (26%; +84 K) with graphite, against 66 K. Those figures count as 650 °C the 2 that didn't grow below that, and the 7 that didn't decompose (1 with graphite)."], "members": [{"member": "Al₃Ti(110)", "note": "No calculated solid limits how fast AlH2I, AlHI2 and AlH3 can leave, so that volatility is assumed. TiI3 (which is assumed to be as volatile as TiBr3) leaves as fast as its vapour pressure in the model allows at 200 to 275 °C in r²SCAN+rVV10; 200 to 225 °C in optB88-vdW. That rate is an upper bound, and the pressure can be several powers of ten off, so any etching, onset or end of growth there is unsure. In rev-vdW-DF2 at 200 to 400 °C a dose converts or removes nearly all of the main solid in the one layer within reach, so with a deeper reach it might go on. Near or below the simulated amounts of N*, DFT's layers rebuild the face or react, so their saturation is unsure, and a real face may go on reacting.", "rev-vdW-DF2": 0.0, "r²SCAN+rVV10": 0.0, "optB88-vdW": 0.0, "RPBE": 0.0}, {"member": "γ-TiAl(110)", "note": "No calculated solid limits how fast AlH3 and AlH2I can leave, so that volatility is assumed. TiI3 (which is assumed to be as volatile as TiBr3) leaves as fast as its vapour pressure in the model allows at 175 to 225 °C in r²SCAN+rVV10; 200 to 225 °C in optB88-vdW. That rate is an upper bound, and the pressure can be several powers of ten off, so any etching, onset or end of growth there is unsure. In rev-vdW-DF2 at 250 to 400 °C a dose converts or removes nearly all of the main solid in the one layer within reach, so with a deeper reach it might go on.", "rev-vdW-DF2": 0.0, "r²SCAN+rVV10": 0.0, "optB88-vdW": 0.0, "RPBE": 0.0}], "agreement": {"margin": 25.0, "all methods but RPBE": {"on_each_member's_sign": {"agree": 0, "disagree": 0, "too_close_to_tell": 2}, "on_each_pair's_order": {"agree": 0, "disagree": 0, "too_close_to_tell": 1}}, "all methods": {"on_each_member's_sign": {"agree": 0, "disagree": 0, "too_close_to_tell": 2}, "on_each_pair's_order": {"agree": 0, "disagree": 0, "too_close_to_tell": 1}}, "r²SCAN+rVV10 against rev-vdW-DF2": {"on_each_member's_sign": {"agree": 0, "disagree": 0, "too_close_to_tell": 2}, "on_each_pair's_order": {"agree": 0, "disagree": 0, "too_close_to_tell": 1}, "mean_difference": 0.0, "mean_absolute_difference_as_percent_of_the_mean_size": null, "mean_absolute_difference_in_changes_between_members_as_percent_of_their_mean_size": null}, "optB88-vdW against rev-vdW-DF2": {"on_each_member's_sign": {"agree": 0, "disagree": 0, "too_close_to_tell": 2}, "on_each_pair's_order": {"agree": 0, "disagree": 0, "too_close_to_tell": 1}, "mean_difference": 0.0, "mean_absolute_difference_as_percent_of_the_mean_size": null, "mean_absolute_difference_in_changes_between_members_as_percent_of_their_mean_size": null}, "RPBE against rev-vdW-DF2": {"on_each_member's_sign": {"agree": 0, "disagree": 0, "too_close_to_tell": 2}, "on_each_pair's_order": {"agree": 0, "disagree": 0, "too_close_to_tell": 1}, "mean_difference": 0.0, "mean_absolute_difference_as_percent_of_the_mean_size": null, "mean_absolute_difference_in_changes_between_members_as_percent_of_their_mean_size": null}}}]}